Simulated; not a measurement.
{"material": "R-3m Sr₃P₂O₈(01-12) on F-43m TaRuSb(110)", "family": "junctions of semiconductors and insulators", "design": {"substrate": "TaRuSb", "film": "Sr3P2O8", "fit": 1}, "method": "One abrupt interface between two stoichiometric slabs in vacuum, at 0 K, with the film strained to the substrate. Indices are on the axes of each space group's standard setting. Each crystal was relaxed beforehand in r²SCAN+rVV10 in VASP. The learned potential PET-MAD ranked its faces and endings, and with D3 chose the arrangement, and but for magnetic metals and some other magnets set the film's thinning and inner displacements and each slab's far face, which DFT holds as they are. r²SCAN+rVV10 in our DFT code (PAW, 480 eV, dipole correction) relaxed up to 6 Å on each side of the interface, and the same atoms of each slab alone, for up to three pairs of endings. The values are those of the pair with the highest work of separation less the cost of its two cuts, which is the potential's less what the bare slabs gain in DFT. Band edges are those of the unstrained bulk crystals in HSE06, plus any spin–orbit shift from r²SCAN in VASP, lined up by the atoms' potentials in each slab's middle, and followed to the interface along any field there.", "check_against_measurements": {"summary": "The valence offsets were compared with published measurements on 103 pairs, whatever face was measured, and the conduction offsets on 40, many of them derived from measured gaps. They were 0.91 and 0.93 eV off (root mean square). Half of the valence offsets were within 0.38 eV, but 19 missed by over 1 eV, and the worst by 3.9 eV. Sorted afterwards, those with a face that is said to be made neutral by a partly filled plane, or with a warning of a field, did no better than predicting no change, and those with a gap of over 6 eV were about 1.2 eV off. The work and the dipole are unchecked. About a fifth of the library was added after this comparison: most of its magnets, ordered alloys and semimetals, every crystal of over 24 atoms, and those with Pr, Nd or a noble gas.", "properties": {"valence offset": {"bar": "missed, with a mean error in a change of 0.92 eV, against a bar of 0.35 and 1.76 for predicting no change", "least_change_taken_as_resolved": "0.95 eV"}, "conduction offset": {"bar": "missed, with a mean error in a change of 0.70 eV, against a bar of 0.35 and 1.42 for predicting no change", "least_change_taken_as_resolved": "0.95 eV"}}}, "known_limit": "Our DFT code often warns that a k-mesh, which is shifted off Γ, lacks the crystal's symmetry. For 107 bulk crystals with that warning, the HSE06 gaps were within 0.1 eV of VASP's. Its effect on the slabs is untested.", "warnings": ["Nothing tests how far the two crystals would react in time, or whether this interface could be grown. Other faces, endings or oxygen contents can give very different values."], "caution": "Some of these results are doubtful; see the notes after them.", "substrate": {"formula": "TaRuSb", "space_group": "F-43m", "lattice_lengths_A": [6.141, 6.141, 6.141], "face": "(110)", "cells_in_the_ending": 1, "outer_planes_before_relaxing": "TaRuSb, TaRuSb at 2.2 Å", "on_the_relaxed_bare_face": "each element's outermost atom lies at a depth of 0.0 Å for Sb, 0.4 Å for Ru and 0.4 Å for Ta", "hse06_gap_eV": 1.25, "r2scan_rvv10_gap_without_spin_orbit_coupling_eV": 0.86, "spin_orbit_coupling_included": true, "bare_ionisation_energy_eV": 4.77, "bare_electron_affinity_eV": 3.52}, "film": {"formula": "Sr3P2O8", "space_group": "R-3m", "lattice_lengths_A": [5.363, 5.363, 19.742], "face": "(01-12)", "cells_in_the_ending": 1, "outer_planes_before_relaxing": "SrO, O at 0.4 Å, P at 1.1 Å, SrO₄ at 1.9 Å", "on_the_relaxed_bare_face": "each element's outermost atom lies at a depth of 0.0 Å for O, 0.5 Å for Sr and 1.1 Å for P", "note": "The lattice lengths are the unstrained crystal's, and the bare levels the strained film's.", "hse06_gap_eV": 7.53, "r2scan_rvv10_gap_without_spin_orbit_coupling_eV": 6.48, "spin_orbit_coupling_included": true, "bare_ionisation_energy_eV": 7.01, "bare_electron_affinity_eV": -0.52}, "fit": "2 cells of Sr₃P₂O₈(01-12) on 3 of TaRuSb(110), with [01-1-1] along [1-1-2], in 80.0 Å² and 229 atoms; the film is strained by +3.4% and −0.9% in the plane and −0.7% along its normal", "values": {"valence_offset_eV": -4.08, "conduction_offset_eV": 2.21, "work_of_separation_J_per_m2": 1.03, "shortest_distance_across_A": 2.03, "interface_dipole_eV": -1.83, "alignment": "straddling (type I), with the lower conduction edge in TaRuSb and the higher valence edge in TaRuSb"}, "standard_errors": {}, "definitions": {"valence_offset_eV": "The film's valence edge less the substrate's.", "conduction_offset_eV": "The film's conduction edge less the substrate's.", "work_of_separation_J_per_m2": "The energy to part the interface into two relaxed slabs, with the film still strained.", "shortest_distance_across_A": "The shortest distance between an atom of the substrate and one of the film.", "interface_dipole_eV": "How far joining raises the film's levels against the substrate's, from where a common vacuum level puts them."}, "search": ["the learned potential PET-MAD, with D3's dispersion, relaxed 32 placings, and has a work of separation of 1.29 J/m² for this one", "TaRuSb ends, before relaxing and in one cell of its face, in TaRuSb, TaRuSb at 2.2 Å", "Sr₃P₂O₈ ends, before relaxing and in one cell of its face, in SrO, O at 0.4 Å, P at 1.1 Å, SrO₄ at 1.9 Å"], "other_endings": [], "bonding": "shortest distance across 2.03 Å (O–Ta, the film's atom first); contacts within 1.17 times their covalent radii and 0.7 Å of both atoms' shortest: O–Ta 2.5 per nm² at 2.03–2.08 Å, O–Ru 1.3 per nm² at 2.47 Å, Sr–Ru 2.5 per nm² at 2.90–3.70 Å, Sr–Sb 1.3 per nm² at 3.19 Å", "structure": {"cell_A": [[4.342, 6.141, 0.0], [-8.684, 6.141, 0.0], [0.0, 0.0, 60.48]], "symbols": "Ta Ru Sb Ta Ru Sb Ta Ru Sb Ta Ru Sb Ta Ru Sb Ta Ru Sb Ta Ru Sb Ta Ru Sb Ta Ru Sb Ta Ru Sb Ta Ru Sb Ta Ru Sb Ta Ru Sb Ta Ru Sb Ta Ru Sb Ta Ru Sb Ta Ru Sb Ta Ru Sb Ta Ru Sb Ta Ru Sb Ta Ru Sb Ta Ru Sb Ta Ru Sb Ta Ru Sb Ta Ru Sb Ta Ru Sb Ta Ru Sb Ta Ru Sb Ta Ru Sb Ta Ru Sb Ta Ru Sb Ta Ru Sb Ta Ru Sb O Sr O P O O Sr O O P O Sr O O Sr O P O O Sr O O P O Sr O O Sr O P O O Sr O O P O Sr O O Sr O P O O Sr O O P O Sr O O Sr O P O O Sr O O P O Sr O O Sr O P O O Sr O O P O Sr O O Sr O P O O Sr O O P O Sr O O Sr O P O O Sr O O P O Sr O O Sr O P O O Sr O O P O Sr O O Sr O P O O Sr O O P O Sr O", "substrate_atoms": 99, "positions_from_the_learned_potential_A": [[-4.34, 6.14, 8.22], [-6.51, 4.65, 8.22], [-4.34, 9.11, 7.91], [-2.17, 9.23, 10.19], [-4.34, 7.64, 10.26], [-2.17, 6.16, 10.32], [-4.34, 6.13, 12.45], [-6.51, 4.61, 12.44], [-4.34, 9.21, 12.41], [-2.17, 9.21, 14.59], [-4.34, 7.68, 14.59], [-2.17, 6.14, 14.59], [-4.34, 6.14, 16.76], [-6.51, 4.61, 16.76], [-4.34, 9.21, 16.76], [-2.17, 9.21, 18.93], [-4.34, 7.68, 18.93], [-2.17, 6.14, 18.93], [-4.34, 6.14, 21.1], [-2.17, 10.75, 21.1], [-4.34, 9.21, 21.1], [-2.17, 9.21, 23.28], [-4.34, 7.68, 23.28], [-2.17, 6.14, 23.28], [-4.34, 6.12, 25.41], [-2.17, 10.74, 25.41], [-4.36, 9.22, 25.43], [-2.19, 9.2, 27.57], [-4.35, 7.65, 27.55], [-2.15, 6.16, 27.54], [-4.35, 6.11, 29.55], [-6.56, 4.64, 29.56], [-4.28, 9.01, 29.94], [-4.34, 12.28, 8.22], [2.18, 4.65, 8.22], [0.0, 2.97, 7.91], [2.17, 3.09, 10.19], [-0.0, 1.5, 10.26], [-6.51, 6.16, 10.32], [-4.34, 12.27, 12.45], [2.17, 4.61, 12.44], [0.0, 3.07, 12.41], [2.17, 3.07, 14.59], [0.0, 1.54, 14.59], [-6.51, 6.14, 14.59], [-8.68, 6.14, 16.76], [2.17, 4.61, 16.76], [0.0, 3.07, 16.76], [2.17, 3.07, 18.93], [0.0, 1.54, 18.93], [-6.51, 6.14, 18.93], [0.0, 0.0, 21.1], [2.17, 4.61, 21.1], [0.0, 3.07, 21.1], [-6.51, 9.21, 23.28], [0.0, 1.54, 23.28], [-6.51, 6.14, 23.28], [4.32, 6.15, 25.45], [2.17, 4.62, 25.46], [0.01, 3.07, 25.45], [2.18, 3.09, 27.67], [-0.03, 1.53, 27.6], [-6.56, 6.2, 27.52], [-4.34, 12.16, 29.82], [2.2, 4.62, 29.82], [0.02, 2.98, 29.85], [0.0, 6.14, 8.22], [-2.17, 4.65, 8.22], [0.0, 9.11, 7.91], [-2.17, 3.09, 10.19], [-0.0, 7.64, 10.26], [2.17, 6.16, 10.32], [0.0, 6.13, 12.45], [-2.17, 4.61, 12.44], [0.0, 9.21, 12.41], [-2.17, 3.07, 14.59], [0.0, 7.68, 14.59], [2.17, 6.14, 14.59], [0.0, 6.14, 16.76], [-2.17, 4.61, 16.76], [-4.34, 3.07, 16.76], [-2.17, 3.07, 18.93], [0.0, 7.68, 18.93], [2.17, 6.14, 18.93], [0.0, 6.14, 21.1], [-2.17, 4.61, 21.1], [0.0, 9.21, 21.1], [-2.17, 3.07, 23.28], [0.0, 7.68, 23.28], [2.17, 6.14, 23.28], [0.02, 6.14, 25.45], [-2.17, 4.59, 25.42], [0.01, 9.2, 25.45], [-2.15, 3.07, 27.6], [0.01, 7.63, 27.6], [2.17, 6.12, 27.67], [-0.06, 6.06, 29.84], [-2.14, 4.64, 29.6], [-4.35, 3.13, 29.67], [-4.28, 3.43, 52.57], [1.96, 7.5, 52.08], [-3.19, 5.7, 52.04], [-3.66, 4.36, 51.51], [-2.08, 8.44, 50.66], [0.01, 6.9, 50.71], [-0.02, 4.29, 50.5], [-2.51, 3.56, 50.78], [-4.75, 4.69, 50.41], [-1.13, 7.51, 49.88], [-1.96, 6.37, 49.24], [2.0, 7.25, 48.78], [-0.46, 8.35, 48.75], [-0.78, 3.41, 48.27], [-3.24, 4.48, 48.23], [0.67, 5.44, 47.82], [-0.13, 4.3, 47.18], [-3.06, 2.34, 46.53], [-5.34, 3.95, 46.53], [-1.13, 7.49, 46.42], [-3.54, 6.5, 46.3], [-1.27, 4.88, 46.3], [-2.13, 10.68, 45.65], [-2.94, 9.55, 45.01], [-3.35, 4.35, 44.69], [-1.49, 2.36, 44.56], [-1.76, 6.61, 44.09], [0.1, 4.62, 43.97], [-0.31, 8.64, 43.64], [-1.12, 7.51, 43.0], [-4.05, 5.54, 42.35], [-1.99, 4.09, 42.35], [2.22, 7.62, 42.24], [-0.19, 6.64, 42.12], [-2.26, 8.09, 42.13], [-3.12, 4.67, 41.47], [-3.93, 3.54, 40.83], [0.0, 4.49, 40.51], [-2.48, 5.57, 40.39], [1.59, 6.74, 39.92], [-0.89, 7.82, 39.79], [-1.3, 2.64, 39.47], [-2.11, 1.5, 38.83], [-0.7, 5.68, 38.18], [-2.98, 7.29, 38.18], [-3.11, 4.69, 38.06], [-1.18, 9.84, 37.95], [1.09, 8.22, 37.95], [-4.09, 7.91, 37.29], [-4.92, 6.82, 36.61], [-0.99, 7.61, 36.38], [0.9, 5.68, 36.21], [-3.84, 3.71, 35.68], [-1.89, 1.85, 35.67], [-2.43, 5.8, 35.48], [-3.14, 4.7, 34.69], [-2.11, 7.99, 33.04], [0.06, 7.21, 34.13], [0.34, 4.69, 33.94], [-2.1, 3.91, 33.88], [-4.29, 5.32, 33.86], [-0.63, 7.72, 32.86], [-0.28, 6.59, 31.78], [-1.94, 2.08, 32.22], [0.05, 9.0, 32.41], [0.06, 0.36, 52.57], [-2.38, 10.57, 52.08], [1.15, 2.63, 52.04], [0.69, 1.29, 51.51], [2.26, 5.37, 50.66], [-4.33, 9.97, 50.71], [-4.36, 7.36, 50.5], [-6.85, 6.63, 50.78], [-0.41, 1.62, 50.41], [-5.48, 10.58, 49.88], [-6.31, 9.44, 49.24], [-2.35, 10.32, 48.78], [-4.8, 11.42, 48.75], [-5.12, 6.48, 48.27], [-7.59, 7.55, 48.23], [-3.67, 8.51, 47.82], [-4.47, 7.37, 47.18], [-7.4, 5.41, 46.53], [-1.0, 0.88, 46.53], [-5.47, 10.56, 46.42], [0.8, 3.43, 46.3], [-5.61, 7.95, 46.3], [2.21, 7.61, 45.65], [1.4, 6.47, 45.01], [-7.69, 7.42, 44.69], [-5.83, 5.43, 44.56], [-6.1, 9.68, 44.09], [-4.24, 7.69, 43.97], [-4.65, 11.71, 43.64], [-5.46, 10.58, 43.0], [0.29, 2.47, 42.35], [-6.33, 7.16, 42.35], [-2.12, 10.69, 42.24], [-4.53, 9.71, 42.12], [2.08, 5.02, 42.13], [-7.46, 7.74, 41.47], [-8.27, 6.61, 40.83], [-4.34, 7.56, 40.51], [-6.82, 8.64, 40.39], [-2.75, 9.81, 39.92], [-5.24, 10.89, 39.79], [-5.65, 5.71, 39.47], [-6.45, 4.57, 38.83], [-5.04, 8.75, 38.18], [1.37, 4.22, 38.18], [-7.45, 7.76, 38.06], [3.16, 6.77, 37.95], [-3.25, 11.29, 37.95], [0.23, 4.8, 37.31], [-0.55, 3.65, 36.65], [-5.37, 10.79, 36.34], [-3.46, 8.82, 36.18], [-8.06, 6.9, 35.75], [-6.18, 5.0, 35.79], [-6.6, 8.9, 35.05], [-7.49, 7.72, 34.56], [2.72, 5.94, 33.98], [-4.2, 10.37, 33.47], [-4.36, 7.82, 33.95], [-6.61, 6.74, 33.75], [0.01, 2.2, 33.79], [3.41, 5.14, 32.85], [2.29, 4.42, 32.07], [-6.21, 4.53, 32.45], [4.09, 6.16, 31.86]], "relaxed_positions_A": [[-4.34, 6.14, 8.22], [-6.51, 4.65, 8.22], [-4.34, 9.11, 7.91], [-2.17, 9.23, 10.19], [-4.34, 7.64, 10.26], [-2.17, 6.16, 10.32], [-4.34, 6.13, 12.45], [-6.51, 4.61, 12.44], [-4.34, 9.21, 12.41], [-2.17, 9.21, 14.59], [-4.34, 7.68, 14.59], [-2.17, 6.14, 14.59], [-4.34, 6.14, 16.76], [-6.51, 4.61, 16.76], [-4.34, 9.21, 16.76], [-2.17, 9.21, 18.93], [-4.34, 7.68, 18.93], [-2.17, 6.14, 18.93], [-4.34, 6.14, 21.1], [-2.17, 10.75, 21.1], [-4.34, 9.21, 21.1], [-2.17, 9.21, 23.28], [-4.34, 7.68, 23.28], [-2.17, 6.14, 23.28], [-4.34, 6.13, 25.41], [-2.17, 10.73, 25.42], [-4.36, 9.22, 25.44], [-2.21, 9.2, 27.59], [-4.35, 7.65, 27.58], [-2.14, 6.17, 27.54], [-4.35, 6.16, 29.59], [-6.54, 4.68, 29.57], [-4.29, 9.05, 29.9], [-4.34, 12.28, 8.22], [2.18, 4.65, 8.22], [0.0, 2.97, 7.91], [2.17, 3.09, 10.19], [-0.0, 1.5, 10.26], [-6.51, 6.16, 10.32], [-4.34, 12.27, 12.45], [2.17, 4.61, 12.44], [0.0, 3.07, 12.41], [2.17, 3.07, 14.59], [0.0, 1.54, 14.59], [-6.51, 6.14, 14.59], [-8.68, 6.14, 16.76], [2.17, 4.61, 16.76], [0.0, 3.07, 16.76], [2.17, 3.07, 18.93], [0.0, 1.54, 18.93], [-6.51, 6.14, 18.93], [0.0, 0.0, 21.1], [2.17, 4.61, 21.1], [0.0, 3.07, 21.1], [-6.51, 9.21, 23.28], [0.0, 1.54, 23.28], [-6.51, 6.14, 23.28], [4.32, 6.16, 25.45], [2.17, 4.63, 25.48], [0.02, 3.08, 25.44], [2.17, 3.13, 27.7], [-0.0, 1.56, 27.62], [-6.56, 6.21, 27.52], [-4.32, 12.2, 29.88], [2.2, 4.64, 29.84], [0.07, 2.95, 29.91], [0.0, 6.14, 8.22], [-2.17, 4.65, 8.22], [0.0, 9.11, 7.91], [-2.17, 3.09, 10.19], [-0.0, 7.64, 10.26], [2.17, 6.16, 10.32], [0.0, 6.13, 12.45], [-2.17, 4.61, 12.44], [0.0, 9.21, 12.41], [-2.17, 3.07, 14.59], [0.0, 7.68, 14.59], [2.17, 6.14, 14.59], [0.0, 6.14, 16.76], [-2.17, 4.61, 16.76], [-4.34, 3.07, 16.76], [-2.17, 3.07, 18.93], [0.0, 7.68, 18.93], [2.17, 6.14, 18.93], [0.0, 6.14, 21.1], [-2.17, 4.61, 21.1], [0.0, 9.21, 21.1], [-2.17, 3.07, 23.28], [0.0, 7.68, 23.28], [2.17, 6.14, 23.28], [0.02, 6.15, 25.46], [-2.16, 4.6, 25.43], [0.01, 9.2, 25.47], [-2.12, 3.08, 27.64], [0.02, 7.65, 27.68], [2.2, 6.14, 27.69], [-0.03, 6.03, 29.86], [-2.12, 4.63, 29.6], [-4.35, 3.25, 29.64], [-4.32, 3.4, 52.57], [1.93, 7.47, 52.09], [-3.23, 5.67, 52.04], [-3.69, 4.33, 51.51], [-2.11, 8.41, 50.66], [-0.02, 6.87, 50.72], [-0.05, 4.26, 50.5], [-2.55, 3.53, 50.78], [-4.78, 4.66, 50.42], [-1.17, 7.48, 49.88], [-2.0, 6.34, 49.24], [1.96, 7.22, 48.78], [-0.49, 8.32, 48.75], [-0.81, 3.38, 48.27], [-3.28, 4.45, 48.24], [0.64, 5.41, 47.82], [-0.17, 4.27, 47.18], [-3.09, 2.31, 46.53], [-5.37, 3.92, 46.53], [-1.16, 7.46, 46.42], [-3.57, 6.47, 46.3], [-1.3, 4.85, 46.3], [-2.16, 10.65, 45.65], [-2.98, 9.52, 45.01], [-3.38, 4.32, 44.69], [-1.52, 2.33, 44.56], [-1.79, 6.58, 44.09], [0.06, 4.59, 43.97], [-0.35, 8.61, 43.64], [-1.16, 7.48, 43.01], [-4.08, 5.51, 42.35], [-2.02, 4.06, 42.36], [2.19, 7.59, 42.24], [-0.22, 6.61, 42.13], [-2.29, 8.06, 42.13], [-3.15, 4.64, 41.47], [-3.97, 3.51, 40.84], [-0.03, 4.46, 40.51], [-2.51, 5.54, 40.39], [1.56, 6.71, 39.92], [-0.93, 7.79, 39.79], [-1.34, 2.61, 39.47], [-2.15, 1.47, 38.83], [-0.73, 5.65, 38.18], [-3.01, 7.26, 38.18], [-3.14, 4.66, 38.07], [-1.21, 9.81, 37.95], [1.06, 8.19, 37.95], [-4.13, 7.87, 37.29], [-4.97, 6.75, 36.66], [-1.03, 7.57, 36.32], [0.82, 5.61, 36.18], [-3.88, 3.68, 35.69], [-1.93, 1.82, 35.63], [-2.43, 5.74, 35.55], [-3.16, 4.68, 34.71], [-2.07, 8.04, 33.22], [0.14, 7.21, 34.11], [0.36, 4.67, 33.83], [-2.12, 3.88, 33.9], [-4.29, 5.34, 33.89], [-0.62, 7.74, 32.88], [-0.38, 6.61, 31.78], [-1.93, 2.01, 32.2], [0.05, 9.01, 32.39], [0.03, 0.33, 52.57], [-2.41, 10.54, 52.09], [1.12, 2.6, 52.04], [0.65, 1.26, 51.51], [2.23, 5.34, 50.66], [-4.36, 9.94, 50.72], [-4.39, 7.33, 50.5], [-6.89, 6.6, 50.78], [-0.44, 1.59, 50.42], [-5.51, 10.55, 49.88], [-6.34, 9.41, 49.24], [-2.38, 10.29, 48.78], [-4.84, 11.39, 48.75], [-5.15, 6.45, 48.27], [-7.62, 7.52, 48.24], [-3.7, 8.48, 47.82], [-4.51, 7.34, 47.18], [-7.44, 5.38, 46.53], [-1.03, 0.85, 46.53], [-5.5, 10.53, 46.42], [0.77, 3.4, 46.3], [-5.64, 7.92, 46.3], [2.18, 7.58, 45.65], [1.37, 6.44, 45.01], [-7.72, 7.39, 44.69], [-5.86, 5.4, 44.56], [-6.14, 9.65, 44.09], [-4.28, 7.66, 43.97], [-4.69, 11.68, 43.64], [-5.5, 10.55, 43.01], [0.26, 2.44, 42.35], [-6.36, 7.13, 42.36], [-2.15, 10.66, 42.24], [-4.56, 9.68, 42.13], [2.05, 4.99, 42.13], [-7.49, 7.71, 41.47], [-8.31, 6.58, 40.84], [-4.37, 7.53, 40.51], [-6.85, 8.61, 40.39], [-2.78, 9.78, 39.92], [-5.27, 10.86, 39.79], [-5.68, 5.68, 39.47], [-6.49, 4.54, 38.83], [-5.07, 8.72, 38.18], [1.33, 4.19, 38.18], [-7.49, 7.73, 38.07], [3.13, 6.74, 37.95], [-3.28, 11.26, 37.95], [0.19, 4.75, 37.3], [-0.61, 3.58, 36.72], [-5.4, 10.76, 36.3], [-3.51, 8.75, 36.17], [-8.09, 6.87, 35.78], [-6.24, 4.97, 35.74], [-6.63, 8.88, 35.13], [-7.51, 7.71, 34.6], [2.7, 5.93, 34.05], [-4.13, 10.43, 33.7], [-4.4, 7.86, 33.88], [-6.62, 6.75, 33.8], [-0.01, 2.19, 33.84], [3.45, 5.1, 32.97], [2.42, 4.24, 32.26], [-6.21, 4.56, 32.45], [4.11, 6.09, 31.95]], "largest_force_eV_per_A": 0.078}, "notes_on_the_results": {"warnings": ["Alone, the slab of TaRuSb has states deep in its gap, as a face that isn't fully reconstructed does. Its bare levels, the dipole and the work may therefore be far from a real surface's, and so may the line-up where the crystals hardly bond.", "The joined cell has rearranged, moving an atom of O in Sr₃P₂O₈ by 1.4 Å, and another search could end elsewhere."]}, "run_times": ["structure search with the learned potential PET-MAD and D3 (229 atoms): 875 s on 16 vCPUs (AMD EPYC).", "r²SCAN+rVV10 potentials and edges of a bulk crystal in our DFT code, 2 runs (3 to 13 atoms): 5 to 6 s each on 16 vCPUs (AMD EPYC).", "HSE06 band edges of a bulk crystal in our DFT code, 2 runs (3 to 13 atoms): 8 to 11 s each on 16 vCPUs (AMD EPYC).", "r²SCAN+rVV10 relaxation of a slab in our DFT code, 4 runs (99 to 229 atoms): 81 to 3,647 s each on 16 vCPUs (AMD EPYC, Intel Xeon).", "r²SCAN+rVV10 single point of a slab in our DFT code, 3 runs (99 to 229 atoms): 110 to 1,414 s each on 16 vCPUs (AMD EPYC, Intel Xeon)."]}